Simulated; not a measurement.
{"material": "I4/mmm Rb₂HgO₂(001) on Pm-3m Ca₃SnO(110)", "family": "junctions of semiconductors and insulators", "design": {"substrate": "Ca3SnO", "film": "Rb2HgO2", "fit": 1}, "method": "One abrupt interface between two stoichiometric slabs in vacuum, at 0 K, with the film strained to the substrate. Indices are on the axes of each space group's standard setting. Each crystal was relaxed beforehand in r²SCAN+rVV10 in VASP. The learned potential PET-MAD ranked its faces and endings, and with D3 chose the arrangement, and but for magnetic metals and some other magnets set the film's thinning and inner displacements and each slab's far face, which DFT holds as they are. r²SCAN+rVV10 in our DFT code (PAW, 480 eV, dipole correction) relaxed up to 6 Å on each side of the interface, and the same atoms of each slab alone, for up to three pairs of endings. The values are those of the pair with the highest work of separation less the cost of its two cuts, which is the potential's. Band edges are those of the unstrained bulk crystals in HSE06, plus any spin–orbit shift from r²SCAN in VASP, lined up by the atoms' potentials in each slab's middle, and followed to the interface along any field there.", "check_against_measurements": {"summary": "The valence offsets were compared with published measurements on 103 pairs, whatever face was measured, and the conduction offsets on 40, many of them derived from measured gaps. They were 0.91 and 0.93 eV off (root mean square). Half of the valence offsets were within 0.38 eV, but 19 missed by over 1 eV, and the worst by 3.9 eV. Sorted afterwards, those with a face that is said to be made neutral by a partly filled plane, or with a warning of a field, did no better than predicting no change, and those with a gap of over 6 eV were about 1.2 eV off. The work and the dipole are unchecked. About a fifth of the library was added after this comparison: most of its magnets, ordered alloys and semimetals, every crystal of over 24 atoms, and those with Pr, Nd or a noble gas.", "properties": {"valence offset": {"bar": "missed, with a mean error in a change of 0.92 eV, against a bar of 0.35 and 1.76 for predicting no change", "least_change_taken_as_resolved": "0.95 eV"}, "conduction offset": {"bar": "missed, with a mean error in a change of 0.70 eV, against a bar of 0.35 and 1.42 for predicting no change", "least_change_taken_as_resolved": "0.95 eV"}}}, "warnings": ["Nothing tests whether the two crystals would react, or whether this interface could be grown. Other faces, endings or oxygen contents can give very different values."], "caution": "Some of these results are doubtful; see the notes after them.", "substrate": {"formula": "Ca3SnO", "space_group": "Pm-3m", "lattice_lengths_A": [4.809, 4.809, 4.809], "face": "(110)", "cells_in_the_ending": 1, "outer_planes_before_relaxing": "Ca, CaSnO at 1.7 Å", "hse06_gap_eV": 0.24, "r2scan_rvv10_gap_without_spin_orbit_coupling_eV": 0.12, "spin_orbit_coupling_included": true, "bare_ionisation_energy_eV": 1.85, "bare_electron_affinity_eV": 1.61}, "film": {"formula": "Rb2HgO2", "space_group": "I4/mmm", "lattice_lengths_A": [4.087, 4.087, 14.263], "face": "(001)", "cells_in_the_ending": 1, "outer_planes_before_relaxing": "Rb, O at 0.4 Å, Hg at 2.4 Å", "note": "The lattice lengths are the unstrained crystal's, and the bare levels the strained film's.", "hse06_gap_eV": 3.39, "r2scan_rvv10_gap_without_spin_orbit_coupling_eV": 2.46, "spin_orbit_coupling_included": true, "bare_ionisation_energy_eV": 3.56, "bare_electron_affinity_eV": 0.17}, "fit": "6 cells of Rb₂HgO₂(001) on 3 of Ca₃SnO(110), with [010] along [1-11], in 98.1 Å² and 195 atoms; the film is strained by +1.9% and −3.9% in the plane and +0.7% along its normal", "values": {"valence_offset_eV": -3.1, "conduction_offset_eV": 0.05, "work_of_separation_J_per_m2": 0.93, "shortest_distance_across_A": 2.16, "interface_dipole_eV": -1.39, "alignment": "between types I and II, as the two conduction edges are nearly level"}, "standard_errors": {"valence_offset_eV": 0.2, "conduction_offset_eV": 0.2, "interface_dipole_eV": 0.2}, "definitions": {"valence_offset_eV": "The film's valence edge less the substrate's.", "conduction_offset_eV": "The film's conduction edge less the substrate's.", "work_of_separation_J_per_m2": "The energy to part the interface into two relaxed slabs, with the film still strained.", "shortest_distance_across_A": "The shortest distance between an atom of the substrate and one of the film.", "interface_dipole_eV": "How far joining raises the film's levels against the substrate's, from where a common vacuum level puts them.", "standard_errors": "Rough allowances for tied endings, a field in a slab, charge in r²SCAN's bands or a semimetal's gap on the k-mesh. They aren't statistical, and leave out the method's own error."}, "search": ["the learned potential PET-MAD, with D3's dispersion, relaxed 32 placings, and has a work of separation of 0.96 J/m² for this one", "Ca₃SnO ends, before relaxing and in one cell of its face, in Ca, CaSnO at 1.7 Å", "Rb₂HgO₂ ends, before relaxing and in one cell of its face, in Rb, O at 0.4 Å, Hg at 2.4 Å"], "other_endings": [], "bonding": "shortest distance across 2.16 Å (O–Ca, the film's atom first); contacts within 1.17 times their covalent radii and 0.7 Å of both atoms' shortest: O–Ca 8.2 per nm² at 2.16–2.48 Å, Rb–O 3.1 per nm² at 3.01–3.30 Å, Rb–Sn 3.1 per nm² at 3.55–3.76 Å, Rb–Ca 1.0 per nm² at 3.98 Å", "structure": {"cell_A": [[4.809, 6.801, 0.0], [-9.618, 6.801, 0.0], [0.0, 0.0, 57.6]], "symbols": "Ca Ca Sn O Ca Ca Ca Sn O Ca Ca Ca Sn O Ca Ca Ca Sn O Ca Ca Ca Sn O Ca Ca Ca Sn O Ca Ca Ca Sn O Ca Ca Ca Sn O Ca Ca Ca Sn O Ca Ca Ca Sn O Ca Ca Ca Sn O Ca Ca Ca Sn O Ca Ca Ca Sn O Ca Ca Ca Sn O Ca Ca Ca Sn O Ca Ca Ca Sn O Ca Ca Ca Sn O Ca Ca Ca Sn O Ca Ca Ca Sn O Ca Ca Ca Sn O Ca Ca Ca Sn O Ca Rb O Hg O Rb Rb O Hg O Rb Rb O Hg O Rb Rb O Hg O Rb Rb O Hg O Rb Rb O Hg O Rb Rb O Hg O Rb Rb O Hg O Rb Rb O Hg O Rb Rb O Hg O Rb Rb O Hg O Rb Rb O Hg O Rb Rb O Hg O Rb Rb O Hg O Rb Rb O Hg O Rb Rb O Hg O Rb Rb O Hg O Rb Rb O Hg O Rb", "substrate_atoms": 105, "positions_from_the_learned_potential_A": [[-7.22, 5.44, 6.84], [-4.81, 10.11, 8.15], [-4.81, 6.73, 8.24], [-2.41, 10.4, 8.19], [-2.41, 8.42, 9.68], [-2.41, 11.82, 10.02], [-4.81, 6.83, 11.58], [-4.81, 10.16, 11.6], [-2.41, 6.8, 11.61], [-2.4, 11.9, 13.27], [-2.4, 8.5, 13.27], [-4.81, 10.2, 14.97], [-4.81, 6.8, 14.97], [-2.4, 10.2, 14.97], [-2.4, 8.5, 16.67], [-2.4, 11.9, 16.67], [-4.81, 6.8, 18.37], [-4.81, 10.2, 18.37], [-2.4, 6.8, 18.37], [-7.21, 5.1, 20.07], [-2.4, 8.5, 20.07], [-4.81, 10.2, 21.77], [-4.81, 6.8, 21.77], [-2.4, 10.2, 21.77], [-2.4, 8.5, 23.47], [-2.4, 11.9, 23.47], [-4.79, 6.85, 25.18], [-4.82, 10.19, 25.1], [-2.4, 6.8, 25.11], [-2.31, 11.8, 26.74], [-2.34, 8.49, 27.07], [-4.9, 10.17, 28.4], [-4.81, 6.79, 28.45], [-2.48, 10.32, 28.56], [-7.18, 5.31, 29.84], [2.4, 5.44, 6.84], [-0.0, 3.31, 8.15], [-4.81, 13.53, 8.24], [2.4, 3.6, 8.19], [-7.21, 8.42, 9.68], [2.4, 5.02, 10.02], [-0.0, 0.03, 11.58], [-0.0, 3.36, 11.6], [-7.22, 6.8, 11.61], [2.4, 5.1, 13.27], [-7.21, 8.5, 13.27], [0.0, 3.4, 14.97], [0.0, 0.0, 14.97], [2.4, 3.4, 14.97], [-7.21, 8.5, 16.67], [2.4, 5.1, 16.67], [0.0, 0.0, 18.37], [-0.0, 3.4, 18.37], [-7.21, 6.8, 18.37], [2.4, 5.1, 20.07], [-7.21, 8.5, 20.07], [-0.0, 3.4, 21.77], [0.0, 0.0, 21.77], [2.4, 3.4, 21.77], [-7.21, 8.5, 23.47], [2.4, 5.1, 23.47], [4.8, 6.8, 25.19], [-0.0, 3.38, 25.13], [-7.22, 6.79, 25.11], [2.36, 5.09, 26.81], [-7.27, 8.4, 27.01], [-0.0, 3.36, 28.56], [-4.85, 13.49, 28.48], [2.35, 3.51, 28.55], [1.94, 5.24, 30.18], [-2.41, 5.44, 6.84], [-0.0, 10.11, 8.15], [-0.0, 6.73, 8.24], [-2.41, 3.6, 8.19], [2.4, 8.42, 9.68], [-2.41, 5.02, 10.02], [-0.0, 6.83, 11.58], [-0.0, 10.16, 11.6], [2.4, 6.8, 11.61], [-2.4, 5.1, 13.27], [-2.4, 1.7, 13.27], [0.0, 10.2, 14.97], [0.0, 6.8, 14.97], [-2.4, 3.4, 14.97], [-2.4, 1.7, 16.67], [-2.4, 5.1, 16.67], [0.0, 6.8, 18.37], [-4.81, 3.4, 18.37], [2.4, 6.8, 18.37], [-2.4, 5.1, 20.07], [-2.4, 1.7, 20.07], [-4.81, 3.4, 21.77], [0.0, 6.8, 21.77], [-2.4, 3.4, 21.77], [-2.4, 1.7, 23.47], [-2.4, 5.1, 23.47], [-0.02, 6.83, 25.16], [-4.79, 3.39, 25.1], [2.4, 6.79, 25.11], [-2.44, 5.1, 26.88], [2.39, 8.47, 27.0], [-4.58, 3.34, 28.99], [-0.03, 6.84, 28.43], [-2.31, 3.48, 28.54], [-2.11, 5.02, 30.41], [0.5, 6.91, 50.76], [-2.3, 6.34, 50.24], [-2.31, 6.34, 48.27], [3.3, 7.47, 46.3], [0.5, 6.91, 45.88], [-2.31, 6.34, 43.52], [0.5, 6.9, 43.09], [0.49, 6.9, 41.11], [0.5, 6.9, 39.13], [-2.31, 6.34, 38.7], [0.5, 6.91, 36.34], [-2.28, 6.34, 36.09], [-2.26, 6.26, 34.15], [2.29, 6.25, 32.17], [0.03, 7.55, 31.93], [-5.91, 11.44, 50.76], [0.9, 4.08, 50.24], [0.9, 4.07, 48.27], [-3.11, 12.0, 46.3], [-5.92, 11.44, 45.88], [0.9, 4.07, 43.52], [-5.92, 11.44, 43.09], [-5.92, 11.44, 41.11], [-5.92, 11.44, 39.13], [0.9, 4.07, 38.7], [-5.92, 11.44, 36.34], [0.73, 4.29, 35.0], [0.4, 4.09, 33.06], [-2.37, 11.79, 32.01], [-5.05, 11.76, 31.98], [-2.71, 9.18, 50.76], [-5.51, 8.61, 50.24], [-5.51, 8.61, 48.27], [0.1, 9.74, 46.3], [-2.71, 9.17, 45.88], [-5.52, 8.61, 43.52], [-2.71, 9.17, 43.09], [-2.71, 9.17, 41.11], [-2.71, 9.17, 39.13], [-5.52, 8.61, 38.7], [-2.71, 9.17, 36.34], [-5.57, 8.63, 36.02], [-5.47, 8.92, 34.09], [-3.96, 3.63, 31.23], [-2.78, 8.93, 31.12], [-1.9, 3.51, 50.76], [0.1, 9.74, 50.24], [0.1, 9.74, 48.27], [0.9, 4.07, 46.3], [-1.91, 3.5, 45.88], [0.09, 9.74, 43.52], [-1.91, 3.5, 43.09], [-1.91, 3.5, 41.11], [-1.91, 3.5, 39.13], [0.09, 9.74, 38.7], [-1.91, 3.5, 36.34], [0.23, 9.98, 35.16], [-4.2, 3.52, 33.26], [0.11, 3.98, 30.97], [-1.75, 1.82, 31.0], [-8.32, 8.04, 50.76], [3.31, 7.48, 50.24], [3.3, 7.47, 48.27], [-5.52, 8.6, 46.3], [-8.32, 8.04, 45.88], [3.3, 7.47, 43.52], [-8.32, 8.04, 43.09], [-8.32, 8.04, 41.11], [-8.32, 8.04, 39.13], [3.3, 7.47, 38.7], [-8.32, 8.04, 36.34], [3.27, 7.45, 35.83], [2.81, 6.92, 34.0], [-5.3, 9.17, 32.14], [-7.59, 8.52, 30.99], [-5.11, 5.78, 50.76], [-3.1, 12.01, 50.24], [-3.11, 12.01, 48.27], [-2.31, 6.34, 46.3], [-5.12, 5.77, 45.88], [-3.11, 12.01, 43.52], [-5.11, 5.77, 43.09], [-5.12, 5.77, 41.11], [-5.11, 5.77, 39.13], [-3.11, 12.01, 38.7], [-5.11, 5.77, 36.34], [-3.09, 11.98, 35.88], [-2.64, 11.87, 33.98], [-2.23, 6.31, 32.17], [-4.89, 6.45, 31.96]], "relaxed_positions_A": [[-7.22, 5.44, 6.84], [-4.81, 10.11, 8.15], [-4.81, 6.73, 8.24], [-2.41, 10.4, 8.19], [-2.41, 8.42, 9.68], [-2.41, 11.82, 10.02], [-4.81, 6.83, 11.58], [-4.81, 10.16, 11.6], [-2.41, 6.8, 11.61], [-2.4, 11.9, 13.27], [-2.4, 8.5, 13.27], [-4.81, 10.2, 14.97], [-4.81, 6.8, 14.97], [-2.4, 10.2, 14.97], [-2.4, 8.5, 16.67], [-2.4, 11.9, 16.67], [-4.81, 6.8, 18.37], [-4.81, 10.2, 18.37], [-2.4, 6.8, 18.37], [-7.21, 5.1, 20.07], [-2.4, 8.5, 20.07], [-4.81, 10.2, 21.77], [-4.81, 6.8, 21.77], [-2.4, 10.2, 21.77], [-2.4, 8.5, 23.47], [-2.4, 11.9, 23.47], [-4.79, 6.87, 25.16], [-4.81, 10.21, 25.11], [-2.41, 6.82, 25.12], [-2.32, 11.85, 26.77], [-2.36, 8.57, 27.06], [-4.91, 10.22, 28.39], [-4.8, 6.81, 28.46], [-2.51, 10.38, 28.55], [-7.25, 5.34, 29.92], [2.4, 5.44, 6.84], [-0.0, 3.31, 8.15], [-4.81, 13.53, 8.24], [2.4, 3.6, 8.19], [-7.21, 8.42, 9.68], [2.4, 5.02, 10.02], [-0.0, 0.03, 11.58], [-0.0, 3.36, 11.6], [-7.22, 6.8, 11.61], [2.4, 5.1, 13.27], [-7.21, 8.5, 13.27], [0.0, 3.4, 14.97], [0.0, 0.0, 14.97], [2.4, 3.4, 14.97], [-7.21, 8.5, 16.67], [2.4, 5.1, 16.67], [0.0, 0.0, 18.37], [0.0, 3.4, 18.37], [-7.21, 6.8, 18.37], [2.4, 5.1, 20.07], [-7.21, 8.5, 20.07], [0.0, 3.4, 21.77], [0.0, 0.0, 21.77], [2.4, 3.4, 21.77], [-7.21, 8.5, 23.47], [2.4, 5.1, 23.47], [4.8, 6.81, 25.18], [-0.01, 3.39, 25.1], [-7.22, 6.81, 25.13], [2.35, 5.13, 26.82], [-7.25, 8.47, 26.99], [-0.01, 3.38, 28.47], [-4.88, 13.52, 28.5], [2.39, 3.54, 28.44], [1.84, 5.28, 30.24], [-2.41, 5.44, 6.84], [-0.0, 10.11, 8.15], [-0.0, 6.73, 8.24], [-2.41, 3.6, 8.19], [2.4, 8.42, 9.68], [-2.41, 5.02, 10.02], [-0.0, 6.83, 11.58], [-0.0, 10.16, 11.6], [2.4, 6.8, 11.61], [-2.4, 5.1, 13.27], [-2.4, 1.7, 13.27], [0.0, 10.2, 14.97], [0.0, 6.8, 14.97], [-2.4, 3.4, 14.97], [-2.4, 1.7, 16.67], [-2.4, 5.1, 16.67], [0.0, 6.8, 18.37], [-4.81, 3.4, 18.37], [2.4, 6.8, 18.37], [-2.4, 5.1, 20.07], [-2.4, 1.7, 20.07], [-4.81, 3.4, 21.77], [0.0, 6.8, 21.77], [-2.4, 3.4, 21.77], [-2.4, 1.7, 23.47], [-2.4, 5.1, 23.47], [-0.03, 6.84, 25.15], [-4.8, 3.42, 25.11], [2.39, 6.82, 25.12], [-2.46, 5.14, 26.88], [2.37, 8.54, 26.97], [-4.55, 3.37, 29.06], [-0.05, 6.96, 28.4], [-2.36, 3.52, 28.45], [-2.0, 4.99, 30.43], [0.55, 6.77, 50.93], [-2.25, 6.2, 50.41], [-2.26, 6.2, 48.44], [3.35, 7.33, 46.47], [0.54, 6.76, 46.04], [-2.26, 6.2, 43.68], [0.54, 6.76, 43.26], [0.54, 6.76, 41.27], [0.55, 6.76, 39.29], [-2.26, 6.2, 38.86], [0.54, 6.76, 36.5], [-2.29, 6.24, 36.18], [-2.28, 6.18, 34.23], [2.42, 6.33, 32.25], [0.07, 7.4, 32.13], [-5.86, 11.3, 50.93], [0.95, 3.94, 50.41], [0.95, 3.93, 48.44], [-3.06, 11.86, 46.47], [-5.87, 11.3, 46.04], [0.95, 3.93, 43.68], [-5.87, 11.3, 43.26], [-5.87, 11.3, 41.27], [-5.87, 11.3, 39.29], [0.95, 3.93, 38.86], [-5.87, 11.3, 36.5], [0.96, 4.11, 36.18], [0.68, 3.32, 34.1], [-2.41, 11.64, 32.06], [-5.12, 11.57, 32.13], [-2.66, 9.04, 50.93], [-5.46, 8.47, 50.41], [-5.46, 8.47, 48.44], [0.14, 9.6, 46.47], [-2.66, 9.03, 46.04], [-5.47, 8.46, 43.68], [-2.66, 9.03, 43.26], [-2.66, 9.03, 41.27], [-2.66, 9.03, 39.29], [-5.47, 8.46, 38.86], [-2.66, 9.03, 36.5], [-5.44, 8.44, 36.2], [-5.41, 8.73, 34.26], [-3.88, 3.6, 31.26], [-2.77, 8.84, 31.12], [-1.85, 3.37, 50.93], [0.15, 9.6, 50.41], [0.15, 9.6, 48.44], [0.95, 3.93, 46.47], [-1.86, 3.36, 46.04], [0.14, 9.6, 43.68], [-1.86, 3.36, 43.26], [-1.86, 3.36, 41.27], [-1.86, 3.36, 39.29], [0.14, 9.6, 38.86], [-1.86, 3.36, 36.5], [0.23, 9.95, 35.16], [-4.16, 3.47, 33.27], [0.04, 4.11, 30.51], [-1.55, 1.92, 31.22], [-8.27, 7.9, 50.93], [3.36, 7.34, 50.41], [3.35, 7.33, 48.44], [-5.47, 8.46, 46.47], [-8.27, 7.9, 46.04], [3.35, 7.33, 43.68], [-8.27, 7.9, 43.26], [-8.27, 7.9, 41.27], [-8.27, 7.9, 39.29], [3.35, 7.33, 38.86], [-8.27, 7.9, 36.5], [3.32, 7.35, 35.99], [2.9, 6.9, 34.12], [-5.26, 8.98, 32.31], [-7.67, 8.75, 31.11], [-5.06, 5.64, 50.93], [-3.05, 11.87, 50.41], [-3.06, 11.87, 48.44], [-2.26, 6.2, 46.47], [-5.07, 5.63, 46.04], [-3.06, 11.87, 43.68], [-5.07, 5.63, 43.26], [-5.07, 5.63, 41.27], [-5.07, 5.63, 39.29], [-3.06, 11.86, 38.86], [-5.07, 5.63, 36.5], [-2.97, 11.81, 35.97], [-2.6, 11.71, 34.05], [-2.28, 6.27, 32.25], [-4.93, 6.34, 31.98]], "largest_force_eV_per_A": 0.051}, "notes_on_the_results": {"known_limit": "An outer plane is only partly filled on Ca₃SnO(110) (which keeps Ca of a plane of Ca₂). Such a face's bare levels may be far from a real surface's, and so may the line-up where the crystals hardly bond. The comparison with measurements didn't count these among its partly filled polar planes. The crystals have begun to react or mix, which the values include, where atoms have lost at least half of their shortest bonds to their own crystal and are bonded to the other: 1 O of Rb₂HgO₂ (from Hg to Ca) and 1 Rb of Rb₂HgO₂ (from O to O). Our DFT code often warns that a k-mesh, which is shifted off Γ, lacks the crystal's symmetry. For 107 bulk crystals with that warning, the HSE06 gaps were within 0.1 eV of VASP's. Its effect on the slabs is untested.", "warnings": ["The slab of Ca₃SnO carries a field, by which its levels are put 0.12 eV higher at the interface than in its middle. The values are less sure for that.", "r²SCAN all but closes Ca₃SnO's gap, so its edges are less sure.", "In r²SCAN's narrower gaps the two crystals' bands overlap, so charge that passes between them may make the offsets too small.", "The joined cell has rearranged, moving an atom of O in Rb₂HgO₂ by 1.8 Å, and another search could end elsewhere."]}, "run_times": ["structure search with the learned potential PET-MAD and D3 (195 atoms): 477 s on 16 vCPUs (AMD EPYC).", "r²SCAN+rVV10 potentials and edges of a bulk crystal in our DFT code, 2 runs (5 atoms): 4 to 5 s each on 16 vCPUs (AMD EPYC).", "HSE06 band edges of a bulk crystal in our DFT code, 2 runs (5 atoms): 8 s each on 16 vCPUs (AMD EPYC).", "r²SCAN+rVV10 relaxation of a slab in our DFT code (195 atoms): 3,684 s on 16 vCPUs (AMD EPYC).", "r²SCAN+rVV10 relaxation of a slab in our DFT code, 3 runs (90 to 195 atoms): 72 to 808 s each on 16 vCPUs (AMD EPYC, Intel Xeon).", "r²SCAN+rVV10 single point of a slab in our DFT code, 3 runs (90 to 195 atoms): 69 to 953 s each on 16 vCPUs (AMD EPYC, Intel Xeon)."]}